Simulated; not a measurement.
{"series": "Paramagnetic pairs with Ca on a site of Al in α-Al₂O₃, at the charge -1", "what_changes": "its partner (a small v is a vacancy)", "about": "These values are gathered from the members' own records, and the series may have further members that aren't given here. A pair of members is compared in the methods that have both. The methods disagree on it if two put it in opposite orders, each by more than any stated margin, and it's otherwise too close to tell if one is within that margin. Signs are counted likewise. A percentage is null where the mean size is within the margin. Agreement between methods doesn't show that they're right.", "quantities": [{"quantity": "the principal hyperfine coupling of ²⁷Al, for the shell and along the axis where it's largest in HSE06, in MHz", "methods_and_checks": ["These are calculated by DFT in VASP, in HSE06, a dielectric-dependent PBE0, r²SCAN and PBEsol, all at HSE06's static structure, with no spin–orbit coupling. Even in the hybrids, a small isotropic part can be off by tens of per cent or more for that reason, as each record's tests on radicals show. Each cell has one k-point. For the same spin density a coupling goes as 1/S. Against measured couplings, HSE06's median error in size was 7% for nuclei other than transition-metal guests' own, which passed our check, and 39% for those, which missed it: d³ and d⁵ ions were too small, and the d⁷ and d⁸ ions of Co, Ni and Cu too large."], "members": [{"member": "C_Al, S = 1/2", "HSE06": 37.2, "DD-PBE0": 35.7, "r²SCAN": 38.9, "PBEsol": 45.0}, {"member": "C_O, S = 1", "HSE06": 48.9, "DD-PBE0": 49.5, "r²SCAN": 45.2, "PBEsol": 49.0}, {"member": "Ca_Al, S = 1/2", "HSE06": -19.3, "DD-PBE0": -20.7, "r²SCAN": -16.8, "PBEsol": -15.5}, {"member": "Cu_i, S = 1/2", "note": "the PAW file's error in its metal's a is large; never the lowest charge", "HSE06": 1264.0, "DD-PBE0": 1333.0, "r²SCAN": 1148.0, "PBEsol": 905.0}, {"member": "F_O, S = 1/2", "note": "never the lowest charge", "HSE06": 823.0, "DD-PBE0": 829.0, "r²SCAN": 806.0, "PBEsol": 768.0}, {"member": "Ge_Al, S = 1/2", "note": "never the lowest charge", "HSE06": 8.88, "DD-PBE0": 8.17, "r²SCAN": 8.92, "PBEsol": 11.8}, {"member": "H_i, S = 1/2", "note": "never the lowest charge", "HSE06": -32.3, "DD-PBE0": -33.5, "r²SCAN": -32.5, "PBEsol": -20.4}, {"member": "Hf_Al, S = 1/2", "HSE06": 10.7, "DD-PBE0": 9.6, "r²SCAN": 11.7, "PBEsol": 20.4}, {"member": "Mg_Al, S = 1/2", "HSE06": -18.0, "DD-PBE0": -19.3, "r²SCAN": -15.7, "PBEsol": -14.8}, {"member": "N_O, S = 1/2", "HSE06": -35.3, "DD-PBE0": -36.3, "r²SCAN": -36.7, "PBEsol": -33.1}, {"member": "Si_Al, S = 1/2", "note": "never the lowest charge", "HSE06": 31.7, "DD-PBE0": 29.0, "r²SCAN": 33.3, "PBEsol": 44.3}, {"member": "Zn_Al, S = 1/2", "HSE06": -17.1, "DD-PBE0": -18.3, "r²SCAN": -14.8, "PBEsol": -13.9}, {"member": "Zr_Al, S = 1/2", "note": "a small coupling of Zr is rough; the PAW file's error in its metal's a is large", "HSE06": 7.24, "DD-PBE0": 6.67, "r²SCAN": 7.83, "PBEsol": 11.4}], "agreement": {"margin": 1.0, "all methods": {"on_each_member's_sign": {"agree": 13, "disagree": 0}, "on_each_pair's_order": {"agree": 74, "disagree": 0, "too_close_to_tell": 4}}, "DD-PBE0 against HSE06": {"on_each_member's_sign": {"agree": 13, "disagree": 0}, "on_each_pair's_order": {"agree": 77, "disagree": 0, "too_close_to_tell": 1}, "mean_difference": 4.84, "mean_absolute_difference_as_percent_of_the_mean_size": 3.8, "mean_absolute_difference_in_changes_between_members_as_percent_of_their_mean_size": 3.8}, "r²SCAN against HSE06": {"on_each_member's_sign": {"agree": 13, "disagree": 0}, "on_each_pair's_order": {"agree": 77, "disagree": 0, "too_close_to_tell": 1}, "mean_difference": -9.71, "mean_absolute_difference_as_percent_of_the_mean_size": 6.4, "mean_absolute_difference_in_changes_between_members_as_percent_of_their_mean_size": 6.7}, "PBEsol against HSE06": {"on_each_member's_sign": {"agree": 13, "disagree": 0}, "on_each_pair's_order": {"agree": 74, "disagree": 0, "too_close_to_tell": 4}, "mean_difference": -27.1, "mean_absolute_difference_as_percent_of_the_mean_size": 20.2, "mean_absolute_difference_in_changes_between_members_as_percent_of_their_mean_size": 20.8}}}, {"quantity": "the principal hyperfine coupling of ¹⁷O, for the shell and along the axis where it's largest in HSE06, in MHz", "methods_and_checks": ["These are calculated by DFT in VASP, in HSE06, a dielectric-dependent PBE0, r²SCAN and PBEsol, all at HSE06's static structure, with no spin–orbit coupling. Even in the hybrids, a small isotropic part can be off by tens of per cent or more for that reason, as each record's tests on radicals show. Each cell has one k-point. For the same spin density a coupling goes as 1/S. Against measured couplings, HSE06's median error in size was 7% for nuclei other than transition-metal guests' own, which passed our check, and 39% for those, which missed it: d³ and d⁵ ions were too small, and the d⁷ and d⁸ ions of Co, Ni and Cu too large."], "members": [{"member": "C_Al, S = 1/2", "HSE06": -68.6, "DD-PBE0": -68.9, "r²SCAN": -74.2, "PBEsol": -65.7}, {"member": "C_O, S = 1", "HSE06": -23.5, "DD-PBE0": -23.6, "r²SCAN": -25.2, "PBEsol": -23.3}, {"member": "Ca_Al, S = 1/2", "HSE06": -233.0, "DD-PBE0": -246.0, "r²SCAN": -240.0, "PBEsol": -176.0}, {"member": "Cu_i, S = 1/2", "note": "the PAW file's error in its metal's a is large; never the lowest charge", "HSE06": -194.0, "DD-PBE0": -195.0, "r²SCAN": -195.0, "PBEsol": -175.0}, {"member": "F_O, S = 1/2", "note": "never the lowest charge", "HSE06": -172.0, "DD-PBE0": -173.0, "r²SCAN": -176.0, "PBEsol": -167.0}, {"member": "Ge_Al, S = 1/2", "note": "never the lowest charge", "HSE06": -167.0, "DD-PBE0": -172.0, "r²SCAN": -172.0, "PBEsol": -150.0}, {"member": "H_i, S = 1/2", "note": "never the lowest charge", "HSE06": -78.6, "DD-PBE0": -79.9, "r²SCAN": -83.4, "PBEsol": -75.7}, {"member": "Hf_Al, S = 1/2", "HSE06": -10.5, "DD-PBE0": -9.61, "r²SCAN": -12.8, "PBEsol": -18.7}, {"member": "Mg_Al, S = 1/2", "HSE06": -235.0, "DD-PBE0": -246.0, "r²SCAN": -244.0, "PBEsol": -181.0}, {"member": "N_O, S = 1/2", "HSE06": -27.3, "DD-PBE0": -27.1, "r²SCAN": -31.2, "PBEsol": -29.0}, {"member": "Si_Al, S = 1/2", "note": "never the lowest charge", "HSE06": -157.0, "DD-PBE0": -160.0, "r²SCAN": -165.0, "PBEsol": -149.0}, {"member": "Zn_Al, S = 1/2", "HSE06": -227.0, "DD-PBE0": -239.0, "r²SCAN": -231.0, "PBEsol": -171.0}, {"member": "Zr_Al, S = 1/2", "note": "a small coupling of Zr is rough; the PAW file's error in its metal's a is large", "HSE06": -7.33, "DD-PBE0": -7.37, "r²SCAN": -11.2, "PBEsol": -7.53}], "agreement": {"margin": 1.0, "all methods": {"on_each_member's_sign": {"agree": 13, "disagree": 0}, "on_each_pair's_order": {"agree": 73, "disagree": 1, "too_close_to_tell": 4}}, "DD-PBE0 against HSE06": {"on_each_member's_sign": {"agree": 13, "disagree": 0}, "on_each_pair's_order": {"agree": 76, "disagree": 0, "too_close_to_tell": 2}, "mean_difference": -3.59, "mean_absolute_difference_as_percent_of_the_mean_size": 3.1, "mean_absolute_difference_in_changes_between_members_as_percent_of_their_mean_size": 5.1}, "r²SCAN against HSE06": {"on_each_member's_sign": {"agree": 13, "disagree": 0}, "on_each_pair's_order": {"agree": 78, "disagree": 0}, "mean_difference": -4.63, "mean_absolute_difference_as_percent_of_the_mean_size": 3.8, "mean_absolute_difference_in_changes_between_members_as_percent_of_their_mean_size": 2.6}, "PBEsol against HSE06": {"on_each_member's_sign": {"agree": 13, "disagree": 0}, "on_each_pair's_order": {"agree": 75, "disagree": 1, "too_close_to_tell": 2}, "mean_difference": 16.3, "mean_absolute_difference_as_percent_of_the_mean_size": 14.5, "mean_absolute_difference_in_changes_between_members_as_percent_of_their_mean_size": 24.1}}}]}